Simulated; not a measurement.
{"material": "Pnma SrSnO₃(001) on Cmcm Sr₂Ta₂O₇(010)", "family": "junctions of semiconductors and insulators", "design": {"substrate": "Sr2Ta2O7", "film": "SrSnO3", "fit": 1}, "method": "One abrupt interface between two stoichiometric slabs in vacuum, at 0 K, with the film strained to the substrate. Indices are on the axes of each space group's standard setting. Each crystal was relaxed beforehand in r²SCAN+rVV10 in VASP. The learned potential PET-MAD ranked its faces and endings, and with D3 chose the arrangement, and but for magnetic metals and some other magnets set the film's thinning and inner displacements and each slab's far face, which DFT holds as they are. r²SCAN+rVV10 in our DFT code (PAW, 480 eV, dipole correction) relaxed up to 6 Å on each side of the interface, and the same atoms of each slab alone, for up to three pairs of endings. The values are those of the pair with the highest work of separation less the cost of its two cuts, which is the potential's less what the bare slabs gain in DFT. Band edges are those of the unstrained bulk crystals in HSE06, plus any spin–orbit shift from r²SCAN in VASP, lined up by the atoms' potentials in each slab's middle, and followed to the interface along any field there.", "check_against_measurements": {"summary": "The valence offsets were compared with published measurements on 103 pairs, whatever face was measured, and the conduction offsets on 40, many of them derived from measured gaps. They were 0.91 and 0.93 eV off (root mean square). Half of the valence offsets were within 0.38 eV, but 19 missed by over 1 eV, and the worst by 3.9 eV. Sorted afterwards, those with a face that is said to be made neutral by a partly filled plane, or with a warning of a field, did no better than predicting no change, and those with a gap of over 6 eV were about 1.2 eV off. The work and the dipole are unchecked. About a fifth of the library was added after this comparison: most of its magnets, ordered alloys and semimetals, every crystal of over 24 atoms, and those with Pr, Nd or a noble gas.", "properties": {"valence offset": {"bar": "missed, with a mean error in a change of 0.92 eV, against a bar of 0.35 and 1.76 for predicting no change", "least_change_taken_as_resolved": "0.95 eV"}, "conduction offset": {"bar": "missed, with a mean error in a change of 0.70 eV, against a bar of 0.35 and 1.42 for predicting no change", "least_change_taken_as_resolved": "0.95 eV"}}}, "known_limit": "Our DFT code often warns that a k-mesh, which is shifted off Γ, lacks the crystal's symmetry. For 107 bulk crystals with that warning, the HSE06 gaps were within 0.1 eV of VASP's. Its effect on the slabs is untested.", "warnings": ["Nothing tests how far the two crystals would react in time, or whether this interface could be grown. Other faces, endings or oxygen contents can give very different values."], "substrate": {"formula": "Sr2Ta2O7", "space_group": "Cmcm", "lattice_lengths_A": [3.955, 27.185, 5.689], "face": "(010)", "cells_in_the_ending": 1, "outer_planes_before_relaxing": "SrO₂, TaO at 1.6 Å", "on_the_relaxed_bare_face": "each element's outermost atom lies at a depth of 0.0 Å for O, 0.4 Å for Sr and 1.1 Å for Ta", "hse06_gap_eV": 4.36, "r2scan_rvv10_gap_without_spin_orbit_coupling_eV": 3.43, "spin_orbit_coupling_included": true, "bare_ionisation_energy_eV": 7.47, "bare_electron_affinity_eV": 3.12}, "film": {"formula": "SrSnO3", "space_group": "Pnma", "lattice_lengths_A": [5.719, 8.081, 5.718], "face": "(001)", "cells_in_the_ending": 1, "outer_planes_before_relaxing": "O₂, O at 0.9 Å, Sr₂Sn₂ at 1.2 Å, O at 1.6 Å", "on_the_relaxed_bare_face": "each element's outermost atom lies at a depth of 0.0 Å for O, 0.7 Å for Sr and 1.1 Å for Sn", "note": "The lattice lengths are the unstrained crystal's, and the bare levels the strained film's.", "hse06_gap_eV": 3.57, "r2scan_rvv10_gap_without_spin_orbit_coupling_eV": 2.65, "spin_orbit_coupling_included": true, "bare_ionisation_energy_eV": 7.6, "bare_electron_affinity_eV": 4.02}, "fit": "1 cell of SrSnO₃(001) on 2 of Sr₂Ta₂O₇(010), with [100] along [001], in 45.0 Å² and 158 atoms; the film is strained by −0.5% and −2.1% in the plane and +1.1% along its normal", "values": {"valence_offset_eV": 0.01, "conduction_offset_eV": -0.77, "work_of_separation_J_per_m2": 1.14, "shortest_distance_across_A": 2.4, "interface_dipole_eV": 0.14, "alignment": "between types I and II, as the two valence edges are nearly level"}, "standard_errors": {}, "definitions": {"valence_offset_eV": "The film's valence edge less the substrate's.", "conduction_offset_eV": "The film's conduction edge less the substrate's.", "work_of_separation_J_per_m2": "The energy to part the interface into two relaxed slabs, with the film still strained.", "shortest_distance_across_A": "The shortest distance between an atom of the substrate and one of the film.", "interface_dipole_eV": "How far joining raises the film's levels against the substrate's, from where a common vacuum level puts them."}, "search": ["the learned potential PET-MAD, with D3's dispersion, relaxed 32 placings of 2 pairs of endings, and has a work of separation of 1.21 J/m² for this one", "Sr₂Ta₂O₇ ends, before relaxing and in one cell of its face, in SrO₂, TaO at 1.6 Å", "SrSnO₃ ends, before relaxing and in one cell of its face, in O₂, O at 0.9 Å, Sr₂Sn₂ at 1.2 Å, O at 1.6 Å"], "other_endings": ["in the same DFT with SrSnO₃ ending in O, O at 0.4 Å, O at 1.2 Å, Sr₂Sn₂ at 1.6 Å (the cut goes through a plane of O₂, and leaves it partly filled, with O), which ranks 0.32 J/m² behind: valence offset +0.05 eV, conduction offset −0.73 eV, dipole +0.60 eV and work of separation 0.99 J/m², with a bare ionisation energy of 8.02 eV for SrSnO₃ and O–Sr nearest across (its joined cell's furthest atom, of Sr, moved 0.94 Å)"], "bonding": "shortest distance across 2.40 Å (O–Sr, the film's atom first); contacts within 1.17 times their covalent radii and 0.7 Å of both atoms' shortest: O–Sr 4.4 per nm² at 2.40 Å, Sr–O 4.4 per nm² at 2.49–2.62 Å", "structure": {"cell_A": [[0.0, 5.689, 0.0], [-7.91, 0.0, 0.0], [0.0, 0.0, 60.48]], "symbols": "Sr O O Ta O O O Ta Sr O O O O Sr Ta O O O Ta O O Sr Sr O O Ta O O O Ta Sr O O O O Sr Ta O O O Ta O O Sr Sr O O Ta O O O Ta Sr O O O O Sr Ta O O O Ta O O Sr Sr O O Ta O O O Ta Sr O O O O Sr Ta O O O Ta O O Sr O O O Sr Sn Sn Sr O O O O O O Sr Sn Sn Sr O O O O O O Sr Sn Sn Sr O O O O O O Sr Sn Sn Sr O O O O O O Sr Sn Sn Sr O O O O O O Sr Sn Sn Sr O O O O O O Sr Sn Sn Sr O O O", "substrate_atoms": 88, "positions_from_the_learned_potential_A": [[-3.95, 4.26, 7.64], [-1.98, 2.86, 7.14], [-1.98, 5.66, 7.15], [-1.98, 1.42, 8.26], [-3.95, 1.42, 8.62], [-1.98, 2.82, 9.98], [-1.98, 0.03, 9.99], [-1.97, 4.27, 11.21], [-3.95, 1.42, 11.22], [-3.95, 4.27, 11.42], [-1.98, 2.84, 12.7], [-1.98, 0.0, 12.7], [-0.0, 1.42, 13.98], [-0.0, 4.27, 14.16], [-1.98, 1.42, 14.2], [-1.98, 2.89, 15.41], [-1.98, 5.64, 15.41], [-0.0, 4.27, 16.77], [-1.98, 4.27, 17.05], [-1.98, 2.91, 18.32], [-1.98, 5.63, 18.32], [-0.0, 1.42, 18.49], [-1.98, 4.27, 20.51], [-3.95, 2.78, 20.67], [-3.95, 0.06, 20.67], [-3.95, 1.42, 21.94], [-1.98, 1.42, 22.23], [-0.0, 2.8, 23.59], [-0.0, 0.05, 23.59], [-3.95, 4.27, 24.8], [-1.98, 1.42, 24.84], [-1.98, 4.27, 25.01], [-3.95, 2.84, 26.29], [-3.95, 0.0, 26.29], [-1.98, 1.4, 27.58], [-1.97, 4.27, 27.76], [-3.95, 1.41, 27.81], [-3.96, 2.98, 28.89], [-3.95, 0.07, 29.13], [-1.98, 4.24, 30.37], [-3.95, 4.09, 30.72], [-7.9, 2.53, 31.6], [-0.0, 5.33, 32.07], [-1.99, 1.1, 31.54], [-7.91, 4.26, 7.64], [-5.93, 2.86, 7.14], [-5.93, 5.66, 7.15], [-5.93, 1.42, 8.26], [-7.91, 1.42, 8.62], [-5.94, 2.82, 9.98], [-5.93, 0.03, 9.99], [-5.93, 4.27, 11.21], [-7.9, 1.42, 11.22], [-7.91, 4.27, 11.42], [-5.93, 2.84, 12.7], [-5.93, 0.0, 12.7], [-3.95, 1.42, 13.98], [-3.95, 4.27, 14.16], [-5.93, 1.42, 14.2], [-5.93, 2.89, 15.41], [-5.93, 5.64, 15.41], [-3.95, 4.27, 16.77], [-5.93, 4.27, 17.05], [-5.93, 2.91, 18.32], [-5.93, 5.63, 18.32], [-3.95, 1.42, 18.49], [-5.93, 4.27, 20.51], [0.0, 2.78, 20.67], [0.0, 0.06, 20.67], [0.0, 1.42, 21.94], [-5.93, 1.42, 22.23], [-3.95, 2.8, 23.59], [-3.95, 0.05, 23.59], [0.0, 4.27, 24.8], [-5.93, 1.42, 24.84], [-5.93, 4.27, 25.01], [0.0, 2.84, 26.29], [0.0, 0.0, 26.29], [-5.93, 1.4, 27.59], [-5.93, 4.27, 27.76], [-7.91, 1.42, 27.8], [-7.91, 2.99, 28.87], [-0.0, 0.06, 29.12], [-5.93, 4.25, 30.37], [-7.91, 4.09, 30.7], [-3.95, 2.55, 31.66], [-3.95, 5.31, 32.1], [-5.92, 1.1, 31.55], [-6.0, 4.46, 53.34], [-1.9, 4.46, 53.34], [-3.95, 2.38, 52.86], [-7.9, 5.6, 52.41], [-2.03, 2.85, 52.25], [-5.86, 2.85, 52.25], [-3.95, 5.57, 52.63], [-7.9, 2.43, 52.17], [-5.68, 1.11, 51.14], [-2.22, 1.11, 51.14], [-5.66, 3.87, 50.53], [-2.25, 3.88, 50.53], [-7.91, 5.47, 49.89], [-3.95, 2.55, 49.39], [-1.98, 5.58, 49.45], [-5.93, 5.58, 49.45], [-7.91, 2.85, 49.43], [-3.95, 0.0, 49.02], [-6.22, 1.49, 48.16], [-1.68, 1.48, 48.16], [-6.23, 4.33, 47.82], [-1.68, 4.33, 47.83], [-3.95, 2.82, 46.97], [-7.91, 0.04, 46.57], [-1.97, 2.74, 46.55], [-5.93, 2.74, 46.55], [-3.95, 5.45, 46.53], [-7.91, 2.66, 46.13], [-5.63, 1.15, 45.27], [-2.27, 1.15, 45.27], [-5.64, 3.99, 44.93], [-2.26, 3.99, 44.93], [-7.91, 5.51, 44.08], [-3.95, 2.6, 43.68], [-1.97, 5.58, 43.66], [-5.93, 5.59, 43.66], [-7.91, 2.88, 43.64], [-3.95, 5.65, 43.24], [-6.22, 1.49, 42.38], [-1.68, 1.48, 42.38], [-6.23, 4.33, 42.04], [-1.68, 4.33, 42.05], [-3.95, 2.82, 41.19], [-7.91, 0.04, 40.79], [-1.97, 2.74, 40.77], [-5.93, 2.74, 40.77], [-3.95, 5.45, 40.75], [-7.91, 2.66, 40.35], [-5.63, 1.15, 39.49], [-2.27, 1.15, 39.49], [-5.64, 4.01, 39.13], [-2.27, 4.01, 39.13], [-7.91, 5.48, 38.28], [-3.95, 2.61, 37.92], [-1.98, 5.61, 37.85], [-5.92, 5.61, 37.85], [-7.91, 2.95, 37.95], [-3.95, 0.04, 37.39], [-6.2, 1.64, 36.8], [-1.71, 1.64, 36.8], [-6.15, 4.46, 36.11], [-1.75, 4.46, 36.11], [-3.95, 3.01, 35.22], [-7.91, 5.58, 34.6], [-1.92, 2.67, 35.12], [-5.98, 2.67, 35.12], [-3.95, 5.53, 34.78], [-7.9, 3.03, 34.56], [-5.85, 1.12, 33.92], [-2.06, 1.13, 33.92]], "relaxed_positions_A": [[-3.95, 4.26, 7.64], [-1.98, 2.86, 7.14], [-1.98, 5.66, 7.15], [-1.98, 1.42, 8.26], [-3.95, 1.42, 8.62], [-1.98, 2.82, 9.98], [-1.98, 0.03, 9.99], [-1.97, 4.27, 11.21], [-3.95, 1.42, 11.22], [-3.95, 4.27, 11.42], [-1.98, 2.84, 12.7], [-1.98, 0.0, 12.7], [0.0, 1.42, 13.98], [0.0, 4.27, 14.16], [-1.98, 1.42, 14.2], [-1.98, 2.89, 15.41], [-1.98, 5.64, 15.41], [0.0, 4.27, 16.77], [-1.98, 4.27, 17.05], [-1.98, 2.91, 18.32], [-1.98, 5.63, 18.32], [0.0, 1.42, 18.49], [-1.98, 4.27, 20.51], [-3.95, 2.78, 20.67], [-3.95, 0.06, 20.67], [-3.95, 1.42, 21.94], [-1.98, 1.42, 22.23], [0.0, 2.8, 23.59], [0.0, 0.05, 23.59], [-3.95, 4.27, 24.8], [-1.98, 1.42, 24.84], [-1.98, 4.27, 25.01], [-3.95, 2.84, 26.29], [-3.95, 0.0, 26.29], [-1.98, 1.4, 27.59], [-1.98, 4.26, 27.75], [-3.95, 1.41, 27.8], [-3.96, 2.98, 28.89], [-3.95, 0.07, 29.14], [-1.98, 4.24, 30.36], [-3.95, 4.08, 30.71], [-7.91, 2.52, 31.59], [-0.0, 5.33, 32.06], [-1.99, 1.1, 31.47], [-7.91, 4.26, 7.64], [-5.93, 2.86, 7.14], [-5.93, 5.66, 7.15], [-5.93, 1.42, 8.26], [-7.91, 1.42, 8.62], [-5.94, 2.82, 9.98], [-5.93, 0.03, 9.99], [-5.93, 4.27, 11.21], [-7.9, 1.42, 11.22], [-7.91, 4.27, 11.42], [-5.93, 2.84, 12.7], [-5.93, 0.0, 12.7], [-3.95, 1.42, 13.98], [-3.95, 4.27, 14.16], [-5.93, 1.42, 14.2], [-5.93, 2.89, 15.41], [-5.93, 5.64, 15.41], [-3.95, 4.27, 16.77], [-5.93, 4.27, 17.05], [-5.93, 2.91, 18.32], [-5.93, 5.63, 18.32], [-3.95, 1.42, 18.49], [-5.93, 4.27, 20.51], [0.0, 2.78, 20.67], [0.0, 0.06, 20.67], [0.0, 1.42, 21.94], [-5.93, 1.42, 22.23], [-3.95, 2.8, 23.59], [-3.95, 0.05, 23.59], [0.0, 4.27, 24.8], [-5.93, 1.42, 24.84], [-5.93, 4.27, 25.01], [0.0, 2.84, 26.29], [0.0, 0.0, 26.29], [-5.93, 1.4, 27.59], [-5.93, 4.27, 27.75], [-7.91, 1.41, 27.79], [-7.91, 2.99, 28.88], [-0.0, 0.07, 29.13], [-5.93, 4.25, 30.36], [-7.91, 4.08, 30.69], [-3.96, 2.53, 31.64], [-3.95, 5.3, 32.1], [-5.92, 1.1, 31.47], [-6.0, 4.52, 53.28], [-1.9, 4.52, 53.28], [-3.95, 2.44, 52.81], [-7.9, 5.65, 52.35], [-2.04, 2.91, 52.19], [-5.86, 2.9, 52.19], [-3.95, 5.63, 52.57], [-7.91, 2.48, 52.12], [-5.68, 1.16, 51.08], [-2.22, 1.16, 51.08], [-5.66, 3.92, 50.47], [-2.25, 3.93, 50.48], [-7.91, 5.52, 49.84], [-3.95, 2.6, 49.33], [-1.98, 5.64, 49.39], [-5.93, 5.64, 49.39], [-7.91, 2.91, 49.37], [-3.95, 0.06, 48.96], [-6.22, 1.54, 48.1], [-1.68, 1.54, 48.1], [-6.23, 4.39, 47.76], [-1.68, 4.38, 47.77], [-3.95, 2.87, 46.91], [-7.91, 0.09, 46.51], [-1.98, 2.79, 46.49], [-5.93, 2.79, 46.49], [-3.95, 5.5, 46.47], [-7.91, 2.71, 46.07], [-5.64, 1.2, 45.21], [-2.27, 1.21, 45.21], [-5.64, 4.05, 44.87], [-2.27, 4.05, 44.88], [-7.91, 5.57, 44.02], [-3.95, 2.65, 43.62], [-1.98, 5.64, 43.6], [-5.93, 5.64, 43.6], [-7.91, 2.93, 43.58], [-3.95, 5.71, 43.18], [-6.22, 1.54, 42.32], [-1.68, 1.54, 42.32], [-6.23, 4.39, 41.98], [-1.68, 4.38, 41.99], [-3.95, 2.87, 41.13], [-7.91, 0.09, 40.73], [-1.98, 2.79, 40.71], [-5.93, 2.79, 40.71], [-3.95, 5.5, 40.69], [-7.91, 2.71, 40.29], [-5.64, 1.2, 39.43], [-2.27, 1.21, 39.43], [-5.64, 4.07, 39.08], [-2.26, 4.07, 39.09], [-7.91, 5.54, 38.22], [-3.95, 2.67, 37.85], [-1.98, 5.66, 37.79], [-5.92, 5.66, 37.79], [-7.91, 3.0, 37.87], [-3.95, 0.08, 37.34], [-6.18, 1.7, 36.75], [-1.73, 1.69, 36.75], [-6.16, 4.5, 36.07], [-1.75, 4.5, 36.07], [-3.95, 3.07, 35.16], [-7.91, 5.64, 34.54], [-1.93, 2.72, 35.06], [-5.98, 2.72, 35.06], [-3.95, 5.6, 34.71], [-7.91, 3.07, 34.55], [-5.85, 1.17, 33.87], [-2.05, 1.17, 33.87]], "largest_force_eV_per_A": 0.064}, "run_times": ["structure search with the learned potential PET-MAD and D3 (158 atoms): 323 s on 16 vCPUs (Intel Xeon).", "r²SCAN+rVV10 potentials and edges of a bulk crystal in our DFT code, 2 runs (20 to 22 atoms): 7 to 15 s each on 16 vCPUs (AMD EPYC).", "HSE06 band edges of a bulk crystal in our DFT code, 2 runs (20 to 22 atoms): 12 to 16 s each on 60 vCPUs (AMD EPYC, Intel Xeon).", "r²SCAN+rVV10 relaxation of a slab in our DFT code, 5 runs (70 to 158 atoms): 53 to 652 s each on 16 vCPUs (AMD EPYC, Intel Xeon).", "r²SCAN+rVV10 single point of a slab in our DFT code, 5 runs (70 to 158 atoms): 46 to 309 s each on 16 vCPUs (AMD EPYC, Intel Xeon)."]}